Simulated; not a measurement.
{"formula": "MoO3", "space_group": "P2_1/c", "property": "orbital make-up of the electronic states", "method": {"name": "r²SCAN, with Löwdin's projections of the states", "program": "our DFT code", "known_error": "In our tests on 61 crystals, our DFT code and VASP agreed within 0.05 eV on a centre and 1 point on a share nine times in ten, but another choice of orbitals often changes a share by 10 to 60% of itself, and typically moves a centre by 0.1 eV, or by 0.3 for an early metal's d and 0.7 for a metal's p."}, "notes": ["Our DFT code projects the states on free atoms' orbitals, made orthogonal by Löwdin's method, and our own script averages over energy, so counts and shares are approximate.", "A shell's centre is the mean energy of the middle 80% of its filled states, over all its element's atoms, and its marks are the means around their 10% and 90% points. Its count includes its share of the bonds, so a formally empty shell has one too.", "What a shell has below the lowest energy that is counted, as in the 2s bands of N, O and F, is left out, so its count can be short.", "Energies are from the valence-band top, and states are counted down to −12 eV. A shell may have gaps between its marks, so its centre is a mean and needn't be a level. Weight in a distant band can pull a mark far out, and the centre too.", "The shares of the highest filled and the lowest empty state are means over any states that are degenerate with them. Those within 0.3 eV can differ, since a flatter band nearby can outweigh that state.", "The rest of the states lies in shells that aren't named, such as most elements' outer s, or in no orbital, as between the atoms. Most metals' empty p shells aren't projected on, so their neighbours' counts and shares take in part of that weight.", "The remaining notes are on the crystal's structure and ground state.", "A crystal with this formula and space group has been made, but this one began from another, predicted structure, and needn't have the same arrangement of atoms.", "The gap in r²SCAN is typically 20 to 30% too narrow, by our tests."], "values": {"filled_shells": {"Mo 4d": {"electrons_per_atom": 3.3, "centre_eV": -4.2, "lower_mark_eV": -5.8, "upper_mark_eV": -2.5}, "O 2p": {"electrons_per_atom": 4.7, "centre_eV": -2.52, "lower_mark_eV": -5.2, "upper_mark_eV": -0.6}}, "shares_within_0.3_eV_of_the_valence_band_top_percent": {"O 2p": 98, "Mo 4d": 1, "the rest": 1}, "shares_within_0.3_eV_of_the_conduction_band_bottom_percent": {"Mo 4d": 73, "O 2p": 23, "the rest": 4}, "shares_of_the_highest_filled_state_percent": {"O 2p": 98, "Mo 4d": 1, "the rest": 1}, "shares_of_the_lowest_empty_state_percent": {"Mo 4d": 79, "O 2p": 16, "the rest": 5}}, "structure": {"cell": {"a": 5.53, "b": 5.484, "c": 7.183, "beta": 91.26}, "sites": [["Mo", "4e", 0.2437, 0.1665, 0.2411], ["O", "4e", 0.0238, 0.505, 0.2846], ["O", "4e", 0.2537, 0.1884, 0.5033], ["O", "4e", 0.4597, 0.5574, 0.7151]], "relaxed_in": "r²SCAN", "starting_structure": "a guess, made by putting other elements into another crystal's structure, and relaxing or resizing it with learned potentials"}, "ground_state": {"method": "r²SCAN", "program": "our DFT code", "energy_above_hull_meV_per_atom": 0, "magnetic_order": "none"}, "run_times": {"this_property": ["Our DFT code, r²SCAN single point with density of states (16 atoms, 100 k-points, 800-point k-mesh for the density of states): 19 s on 16 vCPUs (AMD EPYC)."]}}